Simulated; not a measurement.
{"material": "Pnnm RuSb₂(010) on Pnnm CaCl₂(100)", "family": "junctions of semiconductors and insulators", "design": {"substrate": "CaCl2", "film": "RuSb2", "fit": 1}, "method": "One abrupt interface between two stoichiometric slabs in vacuum, at 0 K, with the film strained to the substrate. Indices are on the axes of each space group's standard setting. Each crystal was relaxed beforehand in r²SCAN+rVV10 in VASP. The learned potential PET-MAD ranked its faces and endings, and with D3 chose the arrangement, and but for magnetic metals and some other magnets set the film's thinning and inner displacements and each slab's far face, which DFT holds as they are. r²SCAN+rVV10 in our DFT code (PAW, 480 eV, dipole correction) relaxed up to 6 Å on each side of the interface, and the same atoms of each slab alone, for up to three pairs of endings. The values are those of the pair with the highest work of separation less the cost of its two cuts, which is the potential's less what the bare slabs gain in DFT. Band edges are those of the unstrained bulk crystals in HSE06, plus any spin–orbit shift from r²SCAN in VASP, lined up by the atoms' potentials in each slab's middle, and followed to the interface along any field there.", "check_against_measurements": {"summary": "The valence offsets were compared with published measurements on 103 pairs, whatever face was measured, and the conduction offsets on 40, many of them derived from measured gaps. They were 0.91 and 0.93 eV off (root mean square). Half of the valence offsets were within 0.38 eV, but 19 missed by over 1 eV, and the worst by 3.9 eV. Sorted afterwards, those with a face that is said to be made neutral by a partly filled plane, or with a warning of a field, did no better than predicting no change, and those with a gap of over 6 eV were about 1.2 eV off. The work and the dipole are unchecked. About a fifth of the library was added after this comparison: most of its magnets, ordered alloys and semimetals, every crystal of over 24 atoms, and those with Pr, Nd or a noble gas.", "properties": {"valence offset": {"bar": "missed, with a mean error in a change of 0.92 eV, against a bar of 0.35 and 1.76 for predicting no change", "least_change_taken_as_resolved": "0.95 eV"}, "conduction offset": {"bar": "missed, with a mean error in a change of 0.70 eV, against a bar of 0.35 and 1.42 for predicting no change", "least_change_taken_as_resolved": "0.95 eV"}}}, "warnings": ["Nothing tests how far the two crystals would react in time, or whether this interface could be grown. Other faces, endings or oxygen contents can give very different values."], "caution": "Some of these results are doubtful; see the notes after them.", "substrate": {"formula": "CaCl2", "space_group": "Pnnm", "lattice_lengths_A": [6.204, 6.471, 4.142], "face": "(100)", "cells_in_the_ending": 1, "outer_planes_before_relaxing": "Cl, Ca at 1.4 Å, Cl₂ at 3.0 Å (the cut goes through a plane of Cl₂, and leaves it partly filled, with Cl)", "on_the_relaxed_bare_face": "each element's outermost atom lies at a depth of 0.0 Å for Cl and 1.6 Å for Ca", "hse06_gap_eV": 7.04, "r2scan_rvv10_gap_without_spin_orbit_coupling_eV": 6.0, "spin_orbit_coupling_included": false, "bare_ionisation_energy_eV": 9.35, "bare_electron_affinity_eV": 2.31}, "film": {"formula": "RuSb2", "space_group": "Pnnm", "lattice_lengths_A": [5.96, 6.696, 3.201], "face": "(010)", "cells_in_the_ending": 1, "outer_planes_before_relaxing": "Sb, Ru at 0.9 Å, Sb at 1.9 Å", "on_the_relaxed_bare_face": "each element's outermost atom lies at a depth of 0.0 Å for Sb and 1.1 Å for Ru", "note": "The lattice lengths are the unstrained crystal's, and the bare levels the strained film's.", "hse06_gap_eV": 0.52, "r2scan_rvv10_gap_without_spin_orbit_coupling_eV": 0.17, "spin_orbit_coupling_included": true, "bare_ionisation_energy_eV": 5.31, "bare_electron_affinity_eV": 4.78}, "fit": "4 cells of RuSb₂(010) on 3 of CaCl₂(100), with [001] along [010], in 80.4 Å² and 138 atoms; the film is strained by +4.3% and +1.1% in the plane and −1.5% along its normal", "values": {"valence_offset_eV": 3.84, "conduction_offset_eV": -2.68, "work_of_separation_J_per_m2": 0.23, "shortest_distance_across_A": 2.6, "interface_dipole_eV": -0.21, "alignment": "straddling (type I), with the lower conduction edge in RuSb₂ and the higher valence edge in RuSb₂"}, "standard_errors": {}, "definitions": {"valence_offset_eV": "The film's valence edge less the substrate's.", "conduction_offset_eV": "The film's conduction edge less the substrate's.", "work_of_separation_J_per_m2": "The energy to part the interface into two relaxed slabs, with the film still strained.", "shortest_distance_across_A": "The shortest distance between an atom of the substrate and one of the film.", "interface_dipole_eV": "How far joining raises the film's levels against the substrate's, from where a common vacuum level puts them."}, "search": ["the learned potential PET-MAD, with D3's dispersion, relaxed 32 placings, and has a work of separation of 0.29 J/m² for this one", "CaCl₂ ends, before relaxing and in one cell of its face, in Cl, Ca at 1.4 Å, Cl₂ at 3.0 Å (the cut goes through a plane of Cl₂, and leaves it partly filled, with Cl)", "RuSb₂ ends, before relaxing and in one cell of its face, in Sb, Ru at 0.9 Å, Sb at 1.9 Å"], "other_endings": [], "bonding": "shortest distance across 2.60 Å (Ru–Cl, the film's atom first); contacts within 1.17 times their covalent radii and 0.7 Å of both atoms' shortest: Ru–Cl 2.5 per nm² at 2.60–2.71 Å, Sb–Ca 2.5 per nm² at 3.15–3.45 Å", "structure": {"cell_A": [[0.0, 6.471, 0.0], [-12.427, 0.0, 0.0], [0.0, 0.0, 56.0]], "symbols": "Cl Ca Cl Cl Ca Cl Cl Ca Cl Cl Ca Cl Cl Ca Cl Cl Ca Cl Cl Ca Cl Cl Ca Cl Cl Ca Cl Cl Ca Cl Cl Ca Cl Cl Ca Cl Cl Ca Cl Cl Ca Cl Cl Ca Cl Cl Ca Cl Cl Ca Cl Cl Ca Cl Sb Ru Sb Sb Ru Sb Sb Ru Sb Sb Ru Sb Sb Ru Sb Sb Ru Sb Sb Ru Sb Sb Ru Sb Sb Ru Sb Sb Ru Sb Sb Ru Sb Sb Ru Sb Sb Ru Sb Sb Ru Sb Sb Ru Sb Sb Ru Sb Sb Ru Sb Sb Ru Sb Sb Ru Sb Sb Ru Sb Sb Ru Sb Sb Ru Sb Sb Ru Sb Sb Ru Sb Sb Ru Sb Sb Ru Sb Sb Ru Sb Sb Ru Sb", "substrate_atoms": 54, "positions_from_the_learned_potential_A": [[-8.29, 2.68, 7.04], [-6.22, 3.17, 8.61], [-8.29, 4.24, 10.12], [-6.22, 0.93, 10.16], [-8.29, 6.45, 11.71], [-6.21, 5.39, 13.13], [-8.28, 2.16, 13.39], [-6.21, 3.24, 14.81], [-8.28, 4.32, 16.23], [-6.21, 1.08, 16.49], [-8.28, 0.0, 17.91], [-6.21, 5.39, 19.33], [-8.28, 2.16, 19.59], [-6.25, 3.17, 21.01], [-8.27, 4.35, 22.49], [-6.3, 1.18, 23.01], [-8.27, 6.22, 24.46], [-5.52, 5.76, 25.94], [-4.15, 2.68, 7.04], [-2.07, 3.17, 8.61], [-4.14, 4.24, 10.12], [-2.07, 0.93, 10.16], [-4.14, 6.45, 11.71], [-2.07, 5.39, 13.13], [-4.14, 2.16, 13.39], [-2.07, 3.24, 14.81], [-4.14, 4.32, 16.23], [-2.07, 1.08, 16.49], [-4.14, 0.0, 17.91], [-2.07, 5.39, 19.33], [-4.14, 2.16, 19.59], [-2.06, 3.33, 20.96], [-4.25, 4.46, 22.23], [-2.07, 1.29, 22.69], [-4.01, 6.47, 24.0], [-2.05, 4.71, 24.73], [-0.0, 2.68, 7.04], [-10.36, 3.17, 8.61], [-0.0, 4.24, 10.12], [-10.36, 0.93, 10.16], [-0.0, 6.45, 11.71], [-10.36, 5.39, 13.13], [0.0, 2.16, 13.39], [-10.36, 3.24, 14.81], [0.0, 4.32, 16.23], [-10.36, 1.08, 16.49], [0.0, 0.0, 17.91], [-10.36, 5.39, 19.33], [0.0, 2.16, 19.59], [-10.33, 3.19, 21.03], [-12.33, 4.54, 22.2], [-10.28, 1.23, 23.04], [-0.14, 0.05, 24.05], [-10.88, 5.58, 25.74], [-12.39, 1.03, 48.96], [-4.34, 5.89, 47.88], [-2.25, 1.03, 47.1], [-11.59, 5.89, 45.55], [-1.11, 1.04, 44.67], [-3.05, 5.89, 43.75], [-12.37, 1.04, 42.28], [-4.21, 5.89, 41.37], [-2.26, 1.03, 40.45], [-11.58, 5.88, 38.98], [-1.1, 1.03, 38.07], [-3.05, 5.89, 37.15], [-12.37, 1.04, 35.68], [-4.21, 5.89, 34.77], [-2.26, 1.03, 33.85], [-11.58, 5.88, 32.38], [-1.09, 1.02, 31.44], [-3.06, 5.91, 30.55], [-12.35, 1.04, 29.0], [-4.17, 5.92, 28.2], [-2.28, 1.07, 27.13], [-6.18, 1.03, 48.96], [-10.55, 5.89, 47.88], [-8.46, 1.03, 47.1], [-5.38, 5.89, 45.55], [-7.32, 1.04, 44.67], [-9.26, 5.89, 43.75], [-6.16, 1.04, 42.28], [-10.42, 5.89, 41.37], [-8.47, 1.03, 40.45], [-5.36, 5.88, 38.98], [-7.31, 1.03, 38.07], [-9.26, 5.89, 37.15], [-6.16, 1.04, 35.68], [-10.42, 5.89, 34.77], [-8.47, 1.03, 33.85], [-5.36, 5.88, 32.38], [-7.31, 1.03, 31.48], [-9.26, 5.89, 30.58], [-6.16, 1.04, 29.09], [-10.31, 5.86, 28.24], [-8.44, 1.09, 27.32], [-12.39, 4.27, 48.96], [-4.34, 2.66, 47.88], [-2.25, 4.27, 47.1], [-11.59, 2.66, 45.55], [-1.11, 4.27, 44.67], [-3.05, 2.65, 43.75], [-12.37, 4.27, 42.28], [-4.21, 2.65, 41.37], [-2.26, 4.27, 40.45], [-11.58, 2.64, 38.98], [-1.1, 4.27, 38.07], [-3.05, 2.65, 37.15], [-12.37, 4.27, 35.68], [-4.21, 2.65, 34.77], [-2.26, 4.27, 33.85], [-11.58, 2.64, 32.38], [-1.1, 4.27, 31.44], [-3.04, 2.63, 30.6], [-12.22, 4.25, 29.13], [-4.11, 2.58, 28.29], [-2.3, 4.25, 27.56], [-6.18, 4.27, 48.96], [-10.55, 2.66, 47.88], [-8.46, 4.27, 47.1], [-5.38, 2.66, 45.55], [-7.32, 4.27, 44.67], [-9.26, 2.65, 43.75], [-6.16, 4.27, 42.28], [-10.42, 2.65, 41.37], [-8.47, 4.27, 40.45], [-5.36, 2.64, 38.98], [-7.31, 4.27, 38.07], [-9.26, 2.65, 37.15], [-6.16, 4.27, 35.68], [-10.42, 2.65, 34.77], [-8.47, 4.27, 33.85], [-5.36, 2.64, 32.38], [-7.31, 4.26, 31.48], [-9.24, 2.65, 30.62], [-6.14, 4.23, 29.08], [-10.29, 2.65, 28.32], [-8.39, 4.22, 27.28]], "relaxed_positions_A": [[-8.29, 2.68, 7.04], [-6.22, 3.17, 8.61], [-8.29, 4.24, 10.12], [-6.22, 0.93, 10.16], [-8.29, 6.45, 11.71], [-6.21, 5.39, 13.13], [-8.28, 2.16, 13.39], [-6.21, 3.24, 14.81], [-8.28, 4.32, 16.23], [-6.21, 1.08, 16.49], [-8.28, 0.0, 17.91], [-6.21, 5.39, 19.33], [-8.28, 2.16, 19.59], [-6.25, 3.17, 21.04], [-8.28, 4.35, 22.48], [-6.29, 1.19, 23.02], [-8.26, 6.22, 24.47], [-5.58, 5.68, 25.92], [-4.15, 2.68, 7.04], [-2.07, 3.17, 8.61], [-4.14, 4.24, 10.12], [-2.07, 0.93, 10.16], [-4.14, 6.45, 11.71], [-2.07, 5.39, 13.13], [-4.14, 2.16, 13.39], [-2.07, 3.24, 14.81], [-4.14, 4.32, 16.23], [-2.07, 1.08, 16.49], [-4.14, 0.0, 17.91], [-2.07, 5.39, 19.33], [-4.14, 2.16, 19.59], [-2.07, 3.34, 20.98], [-4.25, 4.5, 22.2], [-2.09, 1.36, 22.75], [-4.02, 6.47, 24.03], [-2.03, 4.77, 24.68], [-0.0, 2.68, 7.04], [-10.36, 3.17, 8.61], [-0.0, 4.24, 10.12], [-10.36, 0.93, 10.16], [-0.0, 6.45, 11.71], [-10.36, 5.39, 13.13], [0.0, 2.16, 13.39], [-10.36, 3.24, 14.81], [0.0, 4.32, 16.23], [-10.36, 1.08, 16.49], [0.0, 0.0, 17.91], [-10.36, 5.39, 19.33], [0.0, 2.16, 19.59], [-10.31, 3.18, 21.03], [-12.31, 4.52, 22.16], [-10.24, 1.22, 23.0], [-0.11, 0.05, 23.96], [-10.93, 5.61, 25.76], [-12.4, 1.02, 48.99], [-4.34, 5.88, 47.91], [-2.25, 1.02, 47.12], [-11.59, 5.88, 45.57], [-1.11, 1.02, 44.69], [-3.05, 5.88, 43.77], [-12.37, 1.03, 42.31], [-4.21, 5.88, 41.39], [-2.26, 1.02, 40.48], [-11.58, 5.87, 39.01], [-1.1, 1.02, 38.09], [-3.05, 5.88, 37.17], [-12.37, 1.03, 35.71], [-4.21, 5.88, 34.79], [-2.26, 1.02, 33.88], [-11.58, 5.87, 32.41], [-1.09, 1.01, 31.45], [-3.06, 5.89, 30.57], [-12.36, 1.01, 29.03], [-4.18, 5.88, 28.24], [-2.33, 1.05, 27.16], [-6.18, 1.02, 48.99], [-10.55, 5.88, 47.91], [-8.47, 1.02, 47.12], [-5.38, 5.88, 45.57], [-7.32, 1.02, 44.69], [-9.26, 5.88, 43.77], [-6.16, 1.03, 42.31], [-10.42, 5.88, 41.39], [-8.47, 1.02, 40.48], [-5.36, 5.87, 39.01], [-7.32, 1.02, 38.09], [-9.26, 5.88, 37.17], [-6.16, 1.03, 35.71], [-10.42, 5.88, 34.79], [-8.47, 1.02, 33.88], [-5.36, 5.87, 32.41], [-7.31, 1.01, 31.5], [-9.25, 5.87, 30.6], [-6.15, 1.02, 29.14], [-10.3, 5.86, 28.27], [-8.44, 1.06, 27.33], [-12.4, 4.26, 48.99], [-4.34, 2.64, 47.91], [-2.25, 4.26, 47.12], [-11.59, 2.65, 45.57], [-1.11, 4.26, 44.69], [-3.05, 2.64, 43.77], [-12.37, 4.26, 42.31], [-4.21, 2.64, 41.39], [-2.26, 4.26, 40.48], [-11.58, 2.63, 39.01], [-1.1, 4.26, 38.09], [-3.05, 2.64, 37.17], [-12.37, 4.26, 35.71], [-4.21, 2.64, 34.79], [-2.26, 4.26, 33.88], [-11.58, 2.63, 32.41], [-1.1, 4.26, 31.45], [-3.04, 2.62, 30.61], [-12.22, 4.26, 29.16], [-4.15, 2.6, 28.32], [-2.29, 4.24, 27.6], [-6.18, 4.26, 48.99], [-10.55, 2.64, 47.91], [-8.47, 4.26, 47.12], [-5.38, 2.65, 45.57], [-7.32, 4.26, 44.69], [-9.26, 2.64, 43.77], [-6.16, 4.26, 42.31], [-10.42, 2.64, 41.39], [-8.47, 4.26, 40.48], [-5.36, 2.63, 39.01], [-7.32, 4.26, 38.09], [-9.26, 2.64, 37.17], [-6.16, 4.26, 35.71], [-10.42, 2.64, 34.79], [-8.47, 4.26, 33.88], [-5.36, 2.63, 32.41], [-7.3, 4.26, 31.49], [-9.23, 2.63, 30.63], [-6.16, 4.23, 29.11], [-10.31, 2.63, 28.33], [-8.43, 4.21, 27.28]], "largest_force_eV_per_A": 0.042}, "notes_on_the_results": {"warnings": ["CaCl₂'s bare levels, and so the dipole, are those of its partly filled plane, and may be far from a real surface's. So may the line-up, where the crystals hardly bond.", "Alone, the slab of RuSb₂ has states deep in its gap, as a face that isn't fully reconstructed does. Its bare levels, the dipole and the work may therefore be far from a real surface's, and so may the line-up where the crystals hardly bond.", "The joined cell has next to no gap in r²SCAN, so the offsets depend on how the states there are filled."]}, "run_times": ["structure search with the learned potential PET-MAD and D3 (138 atoms): 140 s on 16 vCPUs (AMD EPYC).", "r²SCAN+rVV10 potentials and edges of a bulk crystal in our DFT code, 2 runs (6 atoms): 4 to 5 s each on 16 vCPUs (AMD EPYC).", "HSE06 band edges of a bulk crystal in our DFT code, 2 runs (6 atoms): 8 to 38 s each on 16 vCPUs (AMD EPYC, Intel Xeon).", "r²SCAN+rVV10 relaxation of a slab in our DFT code, 3 runs (54 to 138 atoms): 99 to 890 s each on 16 vCPUs (Intel Xeon).", "r²SCAN+rVV10 single point of a slab in our DFT code, 3 runs (54 to 138 atoms): 28 to 412 s each on 16 vCPUs (Intel Xeon)."]}